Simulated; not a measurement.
{"material": "A monolayer of SnS, of SnS's type, at −2% strain along x (with y held), with 180° walls", "series": ["180° walls in a monolayer of SnS: the strain along x (with y held) changes"], "method": "Plane-wave PAW DFT in VASP, with static nuclei and no spin or spin–orbit coupling, for a free-standing layer. The layer's type of structure is assumed, and it may never have been made in that form. Stripes of the two polarities, with two uncharged walls along the first lattice vector, are relaxed in r²SCAN+rVV10, each on its own uniform layer's lattice, at 400 eV and 8×1 k-points in the wider cell. The starts aren't shaken, so a wall may be at a minimum or at the top of its barrier to motion, and no reconstruction was searched for. The FFT grids are set by hand, so that compared runs share them, and VASP warns wherever one is under its accurate size.", "definitions": "The layer has two puckered planes, in a rectangular cell of 4 atoms. Its polar shift is the metals' along x (armchair), against the chalcogens that they face across the layer. A wall's energy is half the stripes' over the uniform layer's in the same cell, per length, and is negative if stripes are preferred. It's a lone wall's only where the stripes reach nearly the whole uniform shift. Its width is twice the uniform shift over the steepest gradient between rows, and so can't be much under their spacing.", "known_errors": ["These walls weren't checked against measurements. Their energy follows the depth of the polar well, which differs widely between the methods."], "walls that start on a row with an upper metal, in a period of 6 cells": {"energy_of_a_wall_meV_per_A": {"r²SCAN+rVV10": 44.43}, "share_of_the_uniform_shift_that_the_stripes_reach": {"r²SCAN+rVV10": 0.92}, "r²SCAN+rVV10": {"distance_between_walls_A": 11.9, "polar_shift_of_each_row_A": [0.0, 0.208, 0.314, 0.345, 0.314, 0.208, 0.0, -0.208, -0.314, -0.345, -0.314, -0.208], "polar_shift_with_no_walls_A": 0.377}}, "walls that start on a row with an upper metal, in a period of 10 cells": {"energy_of_a_wall_meV_per_A": {"r²SCAN+rVV10": 45.0}, "width_A": {"r²SCAN+rVV10": 6.9}, "share_of_the_uniform_shift_that_the_stripes_reach": {"r²SCAN+rVV10": 0.99}, "r²SCAN+rVV10": {"distance_between_walls_A": 19.8, "polar_shift_of_each_row_A": [0.0, 0.216, 0.326, 0.365, 0.374, 0.374, 0.374, 0.365, 0.326, 0.216, 0.0, -0.216, -0.326, -0.365, -0.374, -0.374, -0.374, -0.365, -0.326, -0.216], "polar_shift_with_no_walls_A": 0.377}}, "walls that start between two rows, in a period of 6 cells": {"energy_of_a_wall_meV_per_A": {"r²SCAN+rVV10": 44.42}, "share_of_the_uniform_shift_that_the_stripes_reach": {"r²SCAN+rVV10": 0.9}, "r²SCAN+rVV10": {"distance_between_walls_A": 11.9, "polar_shift_of_each_row_A": [-0.13, 0.13, 0.265, 0.341, 0.341, 0.265, 0.13, -0.13, -0.265, -0.341, -0.341, -0.265], "polar_shift_with_no_walls_A": 0.377}}, "walls that start between two rows, in a period of 10 cells": {"energy_of_a_wall_meV_per_A": {"r²SCAN+rVV10": 45.0}, "width_A": {"r²SCAN+rVV10": 5.6}, "share_of_the_uniform_shift_that_the_stripes_reach": {"r²SCAN+rVV10": 0.99}, "r²SCAN+rVV10": {"distance_between_walls_A": 19.8, "polar_shift_of_each_row_A": [-0.134, 0.134, 0.275, 0.355, 0.371, 0.374, 0.374, 0.371, 0.355, 0.275, 0.134, -0.134, -0.275, -0.355, -0.371, -0.374, -0.374, -0.371, -0.355, -0.275], "polar_shift_with_no_walls_A": 0.377}}, "lower_wall_in_the_wider_stripes": {"r²SCAN+rVV10": "too close to tell"}, "r²SCAN+rVV10_structure_of_the_wider_stripes_with_walls_on_a_row_with_an_upper_metal": {"cell_A": [[4.2492, 0.0, 0.0], [0.0, 39.6473, 0.0], [0.0, 0.0, 17.0]], "fractional_positions": {"Sn": "0.0455 0.0000 0.5855; 0.5984 0.0502 0.4133; 0.1279 0.1000 0.5871; 0.6407 0.1501 0.4124; 0.1446 0.2000 0.5883; 0.6450 0.2500 0.4123; 0.1446 0.3000 0.5883; 0.6407 0.3499 0.4124; 0.1279 0.4000 0.5871; 0.5984 0.4498 0.4133; 0.0455 0.5000 0.5855; 0.4925 0.5502 0.4133; 0.9630 0.6000 0.5871; 0.4502 0.6501 0.4124; 0.9463 0.7000 0.5883; 0.4459 0.7500 0.4123; 0.9463 0.8000 0.5883; 0.4502 0.8499 0.4124; 0.9630 0.9000 0.5871; 0.4925 0.9498 0.4133", "S": "0.5474 0.0494 0.5627; 0.0455 0.0000 0.4360; 0.5548 0.1498 0.5618; 0.0513 0.0996 0.4377; 0.5569 0.2500 0.5618; 0.0566 0.2000 0.4389; 0.5548 0.3502 0.5618; 0.0566 0.3000 0.4389; 0.5474 0.4506 0.5627; 0.0513 0.4004 0.4377; 0.5435 0.5494 0.5627; 0.0455 0.5000 0.4360; 0.5361 0.6498 0.5618; 0.0396 0.5996 0.4377; 0.5340 0.7500 0.5618; 0.0343 0.7000 0.4389; 0.5361 0.8502 0.5618; 0.0343 0.8000 0.4389; 0.5435 0.9506 0.5627; 0.0396 0.9004 0.4377"}}, "notes_on_the_results": {"doubts": ["No result for PBEsol: The layer has no polar well, and so no wall.", "No result for LDA: The layer has no polar well, and so no wall."]}, "run_times": ["r²SCAN+rVV10 relaxation in VASP, 2 runs (4 atoms): 554 to 1,069 s each on 16 vCPUs (AMD EPYC, Intel Xeon).", "r²SCAN+rVV10 relaxation in VASP, 3 runs (4 atoms): 424 to 1,038 s each on 8 vCPUs (AMD EPYC).", "r²SCAN+rVV10 relaxation in VASP, 8 runs (24 to 40 atoms): 343 to 3,891 s each on 32 vCPUs (AMD EPYC, Intel Xeon).", "PBEsol relaxation in VASP, 3 runs (4 atoms): 33 to 470 s each on 8 vCPUs (AMD EPYC, Intel Xeon).", "LDA relaxation in VASP, 3 runs (4 atoms): 35 to 416 s each on 8 vCPUs (AMD EPYC, Intel Xeon)."]}